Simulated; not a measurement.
{"series": "Paramagnetic Li on a cation's site, where that cation's formal charge and the defect's charge add to +3, with S = 1", "what_changes": "the host or the site, and with them perhaps the atom that holds the spin", "about": "These values are gathered from the members' own records, and the series may have further members that aren't given here. A pair of members is compared in the methods that have both. The methods disagree on it if two put it in opposite orders, each by more than any stated margin, and it's otherwise too close to tell if one is within that margin. Signs are counted likewise. A percentage is null where the mean size is within the margin. Agreement between methods doesn't show that they're right.", "quantities": [{"quantity": "the isotropic hyperfine coupling of ⁷Li, in MHz", "methods_and_checks": ["These are calculated by DFT in VASP, in HSE06, a dielectric-dependent PBE0, r²SCAN and PBEsol, all at HSE06's static structure, with no spin–orbit coupling. Even in the hybrids, a small isotropic part can be off by tens of per cent or more for that reason, as each record's tests on radicals show. Each cell has one k-point. For the same spin density a coupling goes as 1/S. Against measured couplings, HSE06's median error in size was 7% for nuclei other than transition-metal guests' own, which passed our check, and 39% for those, which missed it: d³ and d⁵ ions were too small, and the d⁷ and d⁸ ions of Co, Ni and Cu too large."], "members": [{"member": "Li_Al(0) in wurtzite AlN", "HSE06": -8.42, "DD-PBE0": -8.51, "PBEsol": -5.35}, {"member": "Li_Ga(0) in wurtzite GaN", "note": "In PBEsol this coupling differs between the one k-point and a mesh by 14% of the larger.", "HSE06": -6.61, "DD-PBE0": -7.97, "PBEsol": -4.85}, {"member": "Li_Ga(0) in β-Ga₂O₃", "note": "on site 1 of Ga's 2 kinds (4 O at a mean 1.84 Å in the crystal)", "HSE06": -2.95, "DD-PBE0": -2.97, "PBEsol": -2.56}, {"member": "Li_Mg(+1) in rock-salt MgO", "note": "its own record has a further note. The energy changes little in HSE06 as the spin is shared otherwise among its atoms, so a real centre may share it otherwise, or show an average.", "HSE06": -6.46, "DD-PBE0": -8.42, "PBEsol": -1.79}, {"member": "Li_Zn(+1) in crystalline InGaZnO₄, with Ga and Zn ordered in rows", "HSE06": -3.17, "DD-PBE0": -3.19, "PBEsol": -1.96}], "agreement": {"margin": 1.0, "all methods": {"on_each_member's_sign": {"agree": 5, "disagree": 0}, "on_each_pair's_order": {"agree": 4, "disagree": 0, "too_close_to_tell": 6}}, "DD-PBE0 against HSE06": {"on_each_member's_sign": {"agree": 5, "disagree": 0}, "on_each_pair's_order": {"agree": 6, "disagree": 0, "too_close_to_tell": 4}, "mean_difference": -0.69, "mean_absolute_difference_as_percent_of_the_mean_size": 12.5, "mean_absolute_difference_in_changes_between_members_as_percent_of_their_mean_size": 36.3}, "PBEsol against HSE06": {"on_each_member's_sign": {"agree": 5, "disagree": 0}, "on_each_pair's_order": {"agree": 5, "disagree": 0, "too_close_to_tell": 5}, "mean_difference": 2.22, "mean_absolute_difference_as_percent_of_the_mean_size": 40.2, "mean_absolute_difference_in_changes_between_members_as_percent_of_their_mean_size": 72.5}}}, {"quantity": "the net spin in the space that is nearer to the guest than to any other atom, in electrons", "methods_and_checks": ["These are calculated by DFT in VASP, in HSE06, a dielectric-dependent PBE0, r²SCAN and PBEsol, all at HSE06's static structure, with no spin–orbit coupling. Even in the hybrids, a small isotropic part can be off by tens of per cent or more for that reason, as each record's tests on radicals show. Each cell has one k-point. For the same spin density a coupling goes as 1/S. Against measured couplings, HSE06's median error in size was 7% for nuclei other than transition-metal guests' own, which passed our check, and 39% for those, which missed it: d³ and d⁵ ions were too small, and the d⁷ and d⁸ ions of Co, Ni and Cu too large."], "members": [{"member": "Li_Al(0) in wurtzite AlN", "HSE06": 0.061, "DD-PBE0": 0.061, "r²SCAN": 0.055, "PBEsol": 0.057}, {"member": "Li_Ga(0) in wurtzite GaN", "HSE06": 0.058, "DD-PBE0": 0.053, "r²SCAN": 0.044, "PBEsol": 0.038}, {"member": "Li_Ga(0) in β-Ga₂O₃", "note": "on site 1 of Ga's 2 kinds (4 O at a mean 1.84 Å in the crystal)", "HSE06": -0.005, "DD-PBE0": -0.005, "r²SCAN": -0.007, "PBEsol": -0.006}, {"member": "Li_Mg(+1) in rock-salt MgO", "note": "its own record has a further note. The energy changes little in HSE06 as the spin is shared otherwise among its atoms, so a real centre may share it otherwise, or show an average.", "HSE06": -0.009, "DD-PBE0": -0.012, "r²SCAN": -0.003, "PBEsol": 0.0}, {"member": "Li_Zn(+1) in crystalline InGaZnO₄, with Ga and Zn ordered in rows", "HSE06": -0.01, "DD-PBE0": -0.01, "r²SCAN": -0.01, "PBEsol": -0.005}], "agreement": {"margin": 0.02, "all methods": {"on_each_member's_sign": {"agree": 2, "disagree": 0, "too_close_to_tell": 3}, "on_each_pair's_order": {"agree": 6, "disagree": 0, "too_close_to_tell": 4}}, "DD-PBE0 against HSE06": {"on_each_member's_sign": {"agree": 2, "disagree": 0, "too_close_to_tell": 3}, "on_each_pair's_order": {"agree": 6, "disagree": 0, "too_close_to_tell": 4}, "mean_difference": -0.0016, "mean_absolute_difference_as_percent_of_the_mean_size": 5.6, "mean_absolute_difference_in_changes_between_members_as_percent_of_their_mean_size": 6.2}, "r²SCAN against HSE06": {"on_each_member's_sign": {"agree": 2, "disagree": 0, "too_close_to_tell": 3}, "on_each_pair's_order": {"agree": 6, "disagree": 0, "too_close_to_tell": 4}, "mean_difference": -0.0032, "mean_absolute_difference_as_percent_of_the_mean_size": 19.6, "mean_absolute_difference_in_changes_between_members_as_percent_of_their_mean_size": 22.0}, "PBEsol against HSE06": {"on_each_member's_sign": {"agree": 2, "disagree": 0, "too_close_to_tell": 3}, "on_each_pair's_order": {"agree": 6, "disagree": 0, "too_close_to_tell": 4}, "mean_difference": -0.0022, "mean_absolute_difference_as_percent_of_the_mean_size": 27.3, "mean_absolute_difference_in_changes_between_members_as_percent_of_their_mean_size": 32.1}}}]}